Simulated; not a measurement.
{"property": "migration barrier, by several methods", "host": "C", "host_structure": "diamond-cubic", "defect": "interstitial V", "charge": 1, "unpaired_electrons": 0, "definition": "The highest point of the lowest path that was found on which the guest can travel without end in at least one direction, counted from the defect's lowest form (a form is a relaxed local minimum), at a fixed charge and spin. As for diffusion in equilibrium, the path needn't pass through that form, though a guest that starts there has to get out of it first. The guest may take a host atom's site while that atom stays beside it (within 3.3 Å for the lowest form, unless the path has a lower one, and about 4.7 Å on the way, or 0.3 Å more in the larger cell). It leaves out the energy to form the defect, and any trapping at others. That path is r²SCAN's, for travel in all three dimensions. A rough first look in r²SCAN tried the charges +4, +3, +2, +1 and 0, and set aside +4, for which it had no lowest form that held its carriers. This one was taken as the lowest of the rest over part of the gap. It needn't be the stable one at a given Fermi level.", "in_every_method": "The structures are r²SCAN's, in fixed supercells on the host's r²SCAN lattice, and the other methods' values are at those. A method shares the doubts of those that it builds on. There is no zero-point, thermal or spin–orbit term, and the two functionals have no added dispersion term. The values are for supercells with no spin polarisation, and a state with opposite moments on two parts of the defect can be lower. A charged cell has a uniform background, and no correction, which would nearly cancel in a barrier.", "check_against_measurements": "The measured barriers were of guests and vacancies, mostly in silicon, all under 2.1 eV, and none of a halogen. RPA+ and CCSD(T) came no nearer than r²SCAN. The search can miss a lower form or path, which no later method would mend, and a measured barrier can include trapping or be along a harder direction.", "methods": [{"method": "r²SCAN", "program": "dft", "how": "Plane-wave PAW DFT, on the host's r²SCAN lattice, with the supercell fixed and all atoms free. Forms were relaxed from many starts and joined by climbing-image elastic bands, in r²SCAN at 420 eV, in 128 sites with one mean-value k-point. The search then went on from its low forms and hops in 432 sites with the Γ point. In all it took 105 relaxations and 98 bands in r²SCAN. r²SCAN's barrier is from single points on the deciding structures, at 520 eV with one mean-value k-point. Those runs were made earlier, and aren't among the times below.", "known_error": "It missed 20 measured barriers in covalent semiconductors by 0.11 eV on average (at worst 0.75 too low).", "barrier_eV": 3.09}, {"method": "HSE06", "program": "dft", "how": "r²SCAN's value, plus the change from r²SCAN to HSE06 in self-consistent single points, in 128 sites at 520 eV with one mean-value k-point.", "known_error": "It missed 20 measured barriers in covalent semiconductors by 0.14 eV on average (at worst 0.76 too low).", "barrier_eV": 2.99}, {"method": "RPA+ on r²SCAN's orbitals", "program": "dft", "how": "r²SCAN's value, plus the change from r²SCAN to exact exchange with random-phase correlation and a local short-range correction, evaluated once on r²SCAN's orbitals. That is for the whole cell of 128 sites at 500 eV, without the cores' correlation, at the one k-point (½, ½, 0).", "known_error": "It missed 19 measured barriers in covalent semiconductors by 0.11 eV on average (at worst 0.78 too low). Another k-point moved its change by up to 0.24 eV in a test with a small gap, and by 0.03 or less in four others.", "barrier_eV": 3.13, "each_run_with_its_scf": ["20.0 minutes on 32 vCPUs, with 24 GiB", "19.6 minutes on 32 vCPUs, with 24 GiB"]}, {"method": "RPA+ on HSE06's orbitals", "program": "dft", "how": "HSE06's value, plus the change from HSE06 to exact exchange with random-phase correlation and a local short-range correction, evaluated once on HSE06's orbitals. That is for the whole cell of 128 sites at 500 eV, without the cores' correlation, at the one k-point (½, ½, 0).", "known_error": "It missed 20 measured barriers in covalent semiconductors by 0.11 eV on average (at worst 0.77 too low). Other k-points moved its change by up to 0.05 eV in five hops in Si and Ge.", "barrier_eV": 3.13, "each_run_with_its_scf": ["21.4 minutes on 32 vCPUs, with 30 GiB", "21.9 minutes on 32 vCPUs, with 30 GiB"]}, {"method": "CCSD(T) embedded in RPA+", "program": "dft", "how": "The value in RPA+ on HSE06's orbitals, plus the change when coupled cluster with singles, doubles and perturbative triples replaces it for 82 electrons on and around 1 V and 12 C, in the same cell and at the same k-point. It keeps about 8 to 11 virtual natural orbitals for each occupied one, with an MP2 correction for more. The rest of the crystal stays in RPA+.", "known_error": "It missed 20 measured barriers in covalent semiconductors by 0.11 eV on average (at worst 0.73 too low). A larger region or more virtual orbitals moved it by up to 0.03 eV in five simple closed-shell hops.", "barrier_eV": 3.22, "each_run_with_its_scf_and_rpa": ["46.0 minutes on 60 vCPUs, with 48 GiB", "98.5 minutes on 60 vCPUs, with 48 GiB"]}], "warnings_in_those_runs": {"correlation_precision": "With these settings, the correlated method runs partly below double precision."}, "structures": {"about": "r²SCAN's places in the smaller cell, in Å, of the atoms near the change, at the minimum and then at the saddle, where like atoms are paired by nearness. The saddle needn't lie beside the minimum, so the arrows needn't show a single hop, and an atom's periodic image may be nearer to the guest than the place that is shown. A star marks CCSD(T)'s region.", "unit_cell_ang": [[3.56, 0.0, 0.0], [0.0, 3.56, 0.0], [0.0, 0.0, 3.56]], "supercell_ang": [[0.0, 7.12, 7.12], [7.12, 0.0, 7.12], [7.12, 7.12, 0.0]], "atoms": ["V* 0.00 0.00 0.00 → -0.41 -0.47 0.38", "C* 1.16 -1.15 0.67 → 1.23 -0.90 1.10", "C* -0.12 0.12 1.89 → 0.38 -0.14 1.97", "C* 1.87 -1.87 1.72 → 1.94 -1.91 1.77", "C* 0.93 0.86 2.63 → 1.03 0.88 2.69", "C* -0.86 -0.93 2.63 → -0.75 -0.96 2.64", "C* 2.02 -0.15 -0.15 → 1.91 -0.07 0.00", "C* -1.05 1.04 1.04 → -1.15 1.11 0.77", "C* 0.16 -2.02 -0.15 → 0.01 -2.12 -0.34", "C* 1.16 0.67 -1.15 → 0.93 0.78 -0.92", "C* -0.67 -1.16 -1.16 → -0.75 -1.27 -1.22", "C* -1.88 0.13 0.12 → -2.00 0.26 -0.01", "C* -0.12 1.89 0.12 → 0.00 1.75 -0.06", "C 0.16 -0.15 -2.02 → 0.07 -0.14 -1.89", "C 1.83 -0.06 3.49 → 1.90 -0.05 3.54", "C 2.73 -0.95 2.60 → 2.79 -0.97 2.65", "C -1.70 -1.83 1.70 → -1.67 -1.82 1.67", "C 2.75 -2.75 0.82 → 2.75 -2.75 0.83", "C -2.63 -0.93 0.86 → -2.64 -0.89 0.81", "C 0.06 1.74 3.52 → 0.08 1.73 3.50", "C -1.74 -0.05 3.52 → -1.69 -0.05 3.49", "C 2.76 0.81 0.81 → 2.77 0.85 0.84", "C 0.06 -1.83 3.49 → 0.09 -1.87 3.52", "C 2.83 -1.01 -1.01 → 2.74 -0.97 -0.94", "C 1.02 -2.83 -1.01 → 1.02 -2.83 -1.02", "C -0.81 -2.75 0.81 → -0.82 -2.79 0.76", "C 1.83 1.70 1.70 → 1.87 1.74 1.73", "C 0.95 -2.73 2.60 → 0.98 -2.76 2.62", "C -1.85 1.85 1.85 → -1.79 1.82 1.78", "C 3.63 -0.07 1.71 → 3.65 -0.07 1.73", "C 0.95 -0.95 4.39 → 0.98 -0.96 4.40", "C -0.83 0.83 4.40 → -0.81 0.82 4.38", "C 3.66 -1.87 -0.08 → 3.63 -1.85 -0.06", "C 1.87 -3.66 -0.08 → 1.86 -3.64 -0.08", "C -0.86 2.66 2.66 → -0.83 2.62 2.62", "C -2.66 0.86 2.66 → -2.62 0.84 2.63", "C 1.90 -1.89 -1.89 → 1.87 -1.86 -1.86", "C 0.07 -3.63 1.71 → 0.08 -3.63 1.70", "C 0.93 2.63 0.86 → 0.94 2.60 0.84", "C -2.63 0.86 -0.93 → -2.71 0.90 -1.03", "C -0.86 2.63 -0.93 → -0.85 2.63 -0.98", "C -0.81 0.81 -2.75 → -0.84 0.80 -2.73", "C -1.70 1.70 -1.83 → -1.73 1.73 -1.87", "C -1.72 -1.87 -1.87 → -1.77 -1.92 -1.94", "C 1.87 1.72 -1.87 → 1.83 1.69 -1.83", "C 1.02 -1.01 -2.83 → 0.98 -0.98 -2.76"]}, "run_times": ["r²SCAN single point, in the DFT code, 2 runs (129 atoms): 8 s each on 16 vCPUs (AMD EPYC).", "HSE06 single point, in the DFT code, 2 runs (129 atoms): 29 to 33 s each on 16 vCPUs (AMD EPYC).", "RPA+ single point on r²SCAN's orbitals, in the DFT code, 2 runs (129 atoms): 1,177 to 1,200 s each on 32 vCPUs (AMD EPYC).", "RPA+ single point on HSE06's orbitals, in the DFT code, 2 runs (129 atoms): 1,283 to 1,319 s each on 32 vCPUs (AMD EPYC).", "CCSD(T) within RPA+ single point on HSE06's orbitals, in the DFT code, 2 runs (129 atoms): 2,764 to 5,910 s each on 60 vCPUs (AMD EPYC, Intel Xeon)."]}